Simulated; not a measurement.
{"series": "Thermal ALD from Mo(CO)6 and O3", "what_changes": "the film or its face", "about": "These values are gathered from the members' own records, and the series may have further members that aren't given here. A pair of members is compared in the methods that have both. The methods disagree on it if two put it in opposite orders, each by more than any stated margin, and it's otherwise too close to tell if one is within that margin. Signs are counted likewise. A percentage is null where the mean size is within the margin. Agreement between methods doesn't show that they're right.", "quantities": [{"quantity": "the lowest temperature at which the precursor by itself goes on depositing its metal, or a carbide, nitride, oxide or phosphide of it, in K", "methods_and_checks": ["Our own mean-field simulations of thermal ALD on one face of the film, every 25 °C from 50 to 650 °C, with rate constants from plane-wave DFT: rev-vdW-DF2's structures and vibrations, and each functional's single points. Doses are 10 Pa of the precursor for 2 s and 100 Pa of each co-reactant for 10 s. optB88-vdW is close kin to rev-vdW-DF2, and RPBE has no dispersion, which can give a molecule a false barrier to landing. The model has only the film's own surface and buries free carbon only where a quantity says so, so it can miss the decomposition that ends a real window. It assumes that by-products never return, so that an uphill cycle can run, that a dose of Si or B limits itself, and that just one layer of a compound film can react in a cycle, and mixes freely. It also assumes that H and a co-reactant's own species don't crowd the precursor's, though in DFT's layers they do. Many windows rest on that, so a note gives rev-vdW-DF2's value with shared crowding where it differs. Each cycle has its own list of steps, whose choice can change a carbon-bearing precursor's growth hundreds of times, and decide whether there is any. A full layer can jam, since a step's products need their whole size in it, which can give a false lack of growth. Growth can be very sensitive to those sizes: making one residue 7% smaller cut one cycle's a hundredfold, and giving fragments that differ only in H their own sizes, in place of one, moved some onsets by over 200 K, in several functionals alike. Growth counts as the film's where it's near its composition, the precursor doesn't go on depositing with its residues, and no one foreign solid stays favoured, with over one atom a nm² of its foreign elements on the face, through all the doses (in unlimited growth, the precursor's) of the last cycle, or of most of the last ones where they swing. One usually is after some dose, so a real film may be impure. Growth doesn't count as self-limited where a longer dose of the precursor, or of a co-reactant with Al or Zn, was found to raise the deposit steeply, to several layers. All four functionals put every checked deposition from a halide, a carbonyl or RuO4 too far uphill, by about half of its enthalpy's mean size, so a lack of growth, or etching, may be false even where they agree. This model missed our pass mark against published processes (70% of each outcome right, and temperatures within 50 K, better than guessing their median and 75% in order). So did an earlier version, whose cases guided its changes. It ran at its own doses, on flat faces, and is fitted to no case, but wasn't built blind to any. Growth counted, self-limited or not, at any temperature that the paper tried, unless one foreign solid stayed favoured. The figures are rev-vdW-DF2's. Its new cases are too few for a pass. Of 6 processes that grew the metal, it grew it in 3, but all of those are just old cases with one more dose. In 6 that grew an oxide or a nitride, it grew no metal, but nothing else either. For 7 precursors, its temperatures of decomposition were a mean 219 K from the published ones (42% of the absolute temperature; +162 K with its sign), or 120 K (23%; +40 K) if their carbon can become graphite, against 85 K for guessing their median. Many of the published ones are only upper bounds, and one is disputed. On the old cases, which are no test of the changes, it grew the metal in 19 of the 24 that did (RPBE in 4, and rev-vdW-DF2 in 2 if every adsorbate crowds every other), and wrongly in 3 of the 11 that didn't. It was off by 78 K (16%; +58 K) in 18 lowest reported temperatures of growth, against 47 K for guessing, and by 267 K (50%; +255 K) in 8 of decomposition, or 126 K (24%; +37 K) with graphite, against 86 K. Temperatures outside 50 to 650 °C count as those ends, and without graphite 9 of the 15 precursors didn't decompose below 650 °C. Most of the processes that grew the metal burn the ligands of Ru, Rh or Ir, and none confirms the model's growth from a chloride, or of a silicide or an aluminide. The model also missed our pass mark on published processes for Co, Cu, Ni, Pt, W and four nitrides, with no silicide or aluminide among them. They were listed beforehand, but the model was then changed after runs on closely related cycles, and a few weren't calculated. In rev-vdW-DF2 it grew the metal in 13 of 15 that did (7 if every adsorbate crowds every other, and 4 in RPBE), though two of those were only a Cu precursor's own decomposition. The count stayed at 13 until more of nitrogen's steps were added, which made it 14, but that came after these results had been seen, so the gain is no test. It grew the metal in just 2 of 12 more that had been set aside as poorer tests. It grew a conducting nitride in 2 of 10 that did, and only from 450 °C. Of 28 that gave an oxide, another nitride or nothing, it wrongly grew the conductor in 11 (4 with that crowding), and nothing in 14. With O₂ or O₃ as the only co-reactant, all 12 processes of Co, Cu, Ni and W really gave oxides, but it gave the metal in 7. It was off by a mean 122 K (23% of the absolute temperature; +89 K with its sign) in 11 lowest reported temperatures of growth, most of all on the nitrides, against 79 K for guessing their median. In 11 temperatures of decomposition, many only bounds and none on Cu or Ni, it was off by 264 K (51%; +264 K), or 135 K (26%; +84 K) with graphite, against 66 K. Those figures count as 650 °C the 2 that didn't grow below that, and the 7 that didn't decompose (1 with graphite)."], "members": [{"member": "Mo(110)", "note": "Perhaps lower in RPBE. The precursor's carbon has no sink in the model's main runs, so any that stays shuts the face, and limits the growth by assumption. A lack of deposition by the precursor alone, or a window's upper end, is therefore no sign that it's stable. In the other limit, if its carbon can also become graphite with no barrier, which may be too easy, the precursor alone first goes on depositing at 125 °C in rev-vdW-DF2. Only bare C atoms and chains become graphite, so any other fragments can jam the face, and delay that by over 100 K. Near or below the simulated amounts of O*, DFT's layers rebuild the face or react, so their saturation is unsure, and a real face may go on reacting.", "rev-vdW-DF2": 398.0, "r²SCAN+rVV10": 423.0, "optB88-vdW": 398.0, "RPBE": 323.0}, {"member": "Mo(111)", "note": "At 175 to 200 °C in RPBE the deposit rises in step with the precursor's dose, though the precursor alone deposits almost nothing. That run has only the shared steps, and may crowd the precursor's own O, N or Si differently, so either result may be false. The precursor's carbon has no sink in the model's main runs, so any that stays shuts the face, and limits the growth by assumption. A lack of deposition by the precursor alone, or a window's upper end, is therefore no sign that it's stable. In the other limit, if its carbon can also become graphite with no barrier, which may be too easy, the precursor alone first goes on depositing at 100 °C in rev-vdW-DF2. Only bare C atoms and chains become graphite, so any other fragments can jam the face, and delay that by over 100 K. In r²SCAN+rVV10 the equations couldn't be integrated at some temperatures up to 400 °C, which count as giving no growth. Near or below the simulated amounts of O*, DFT's layers rebuild the face or react, so their saturation is unsure, and a real face may go on reacting.", "rev-vdW-DF2": 373.0, "r²SCAN+rVV10": 373.0, "optB88-vdW": 373.0, "RPBE": 498.0}, {"member": "Mo(321)", "note": "Perhaps lower in RPBE. In the model all sites are alike, and each fragment and top has the best place that was found, so on this face every site can act as the step's edge, and the terraces have no paths of their own. The precursor's carbon has no sink in the model's main runs, so any that stays shuts the face, and limits the growth by assumption. A lack of deposition by the precursor alone, or a window's upper end, is therefore no sign that it's stable. In the other limit, if its carbon can also become graphite with no barrier, which may be too easy, the precursor alone first goes on depositing at 100 °C in rev-vdW-DF2. Only bare C atoms and chains become graphite, so any other fragments can jam the face, and delay that by over 100 K. Near or below the simulated amounts of C* and O*, DFT's layers rebuild the face or react, so their saturation is unsure, and a real face may go on reacting.", "rev-vdW-DF2": 373.0, "r²SCAN+rVV10": 423.0, "optB88-vdW": 373.0, "RPBE": 323.0}], "agreement": {"margin": 25.0, "all methods but RPBE": {"on_each_member's_sign": {"agree": 3, "disagree": 0}, "on_each_pair's_order": {"agree": 0, "disagree": 0, "too_close_to_tell": 3}}, "all methods": {"on_each_member's_sign": {"agree": 3, "disagree": 0}, "on_each_pair's_order": {"agree": 0, "disagree": 2, "too_close_to_tell": 1}}, "r²SCAN+rVV10 against rev-vdW-DF2": {"on_each_member's_sign": {"agree": 3, "disagree": 0}, "on_each_pair's_order": {"agree": 0, "disagree": 0, "too_close_to_tell": 3}, "mean_difference": 25.0, "mean_absolute_difference_as_percent_of_the_mean_size": 6.6, "mean_absolute_difference_in_changes_between_members_as_percent_of_their_mean_size": null}, "optB88-vdW against rev-vdW-DF2": {"on_each_member's_sign": {"agree": 3, "disagree": 0}, "on_each_pair's_order": {"agree": 0, "disagree": 0, "too_close_to_tell": 3}, "mean_difference": 0.0, "mean_absolute_difference_as_percent_of_the_mean_size": 0.0, "mean_absolute_difference_in_changes_between_members_as_percent_of_their_mean_size": null}, "RPBE against rev-vdW-DF2": {"on_each_member's_sign": {"agree": 3, "disagree": 0}, "on_each_pair's_order": {"agree": 0, "disagree": 0, "too_close_to_tell": 3}, "mean_difference": 0.0, "mean_absolute_difference_as_percent_of_the_mean_size": 21.9, "mean_absolute_difference_in_changes_between_members_as_percent_of_their_mean_size": null}}}, {"quantity": "the lowest temperature at which one dose of the precursor by itself leaves a C atom a nm² in broken ligands, in K", "methods_and_checks": ["Our own mean-field simulations of thermal ALD on one face of the film, every 25 °C from 50 to 650 °C, with rate constants from plane-wave DFT: rev-vdW-DF2's structures and vibrations, and each functional's single points. Doses are 10 Pa of the precursor for 2 s and 100 Pa of each co-reactant for 10 s. optB88-vdW is close kin to rev-vdW-DF2, and RPBE has no dispersion, which can give a molecule a false barrier to landing. The model has only the film's own surface and buries free carbon only where a quantity says so, so it can miss the decomposition that ends a real window. It assumes that by-products never return, so that an uphill cycle can run, that a dose of Si or B limits itself, and that just one layer of a compound film can react in a cycle, and mixes freely. It also assumes that H and a co-reactant's own species don't crowd the precursor's, though in DFT's layers they do. Many windows rest on that, so a note gives rev-vdW-DF2's value with shared crowding where it differs. Each cycle has its own list of steps, whose choice can change a carbon-bearing precursor's growth hundreds of times, and decide whether there is any. A full layer can jam, since a step's products need their whole size in it, which can give a false lack of growth. Growth can be very sensitive to those sizes: making one residue 7% smaller cut one cycle's a hundredfold, and giving fragments that differ only in H their own sizes, in place of one, moved some onsets by over 200 K, in several functionals alike. Growth counts as the film's where it's near its composition, the precursor doesn't go on depositing with its residues, and no one foreign solid stays favoured, with over one atom a nm² of its foreign elements on the face, through all the doses (in unlimited growth, the precursor's) of the last cycle, or of most of the last ones where they swing. One usually is after some dose, so a real film may be impure. Growth doesn't count as self-limited where a longer dose of the precursor, or of a co-reactant with Al or Zn, was found to raise the deposit steeply, to several layers. All four functionals put every checked deposition from a halide, a carbonyl or RuO4 too far uphill, by about half of its enthalpy's mean size, so a lack of growth, or etching, may be false even where they agree. This model missed our pass mark against published processes (70% of each outcome right, and temperatures within 50 K, better than guessing their median and 75% in order). So did an earlier version, whose cases guided its changes. It ran at its own doses, on flat faces, and is fitted to no case, but wasn't built blind to any. Growth counted, self-limited or not, at any temperature that the paper tried, unless one foreign solid stayed favoured. The figures are rev-vdW-DF2's. Its new cases are too few for a pass. Of 6 processes that grew the metal, it grew it in 3, but all of those are just old cases with one more dose. In 6 that grew an oxide or a nitride, it grew no metal, but nothing else either. For 7 precursors, its temperatures of decomposition were a mean 219 K from the published ones (42% of the absolute temperature; +162 K with its sign), or 120 K (23%; +40 K) if their carbon can become graphite, against 85 K for guessing their median. Many of the published ones are only upper bounds, and one is disputed. On the old cases, which are no test of the changes, it grew the metal in 19 of the 24 that did (RPBE in 4, and rev-vdW-DF2 in 2 if every adsorbate crowds every other), and wrongly in 3 of the 11 that didn't. It was off by 78 K (16%; +58 K) in 18 lowest reported temperatures of growth, against 47 K for guessing, and by 267 K (50%; +255 K) in 8 of decomposition, or 126 K (24%; +37 K) with graphite, against 86 K. Temperatures outside 50 to 650 °C count as those ends, and without graphite 9 of the 15 precursors didn't decompose below 650 °C. Most of the processes that grew the metal burn the ligands of Ru, Rh or Ir, and none confirms the model's growth from a chloride, or of a silicide or an aluminide. The model also missed our pass mark on published processes for Co, Cu, Ni, Pt, W and four nitrides, with no silicide or aluminide among them. They were listed beforehand, but the model was then changed after runs on closely related cycles, and a few weren't calculated. In rev-vdW-DF2 it grew the metal in 13 of 15 that did (7 if every adsorbate crowds every other, and 4 in RPBE), though two of those were only a Cu precursor's own decomposition. The count stayed at 13 until more of nitrogen's steps were added, which made it 14, but that came after these results had been seen, so the gain is no test. It grew the metal in just 2 of 12 more that had been set aside as poorer tests. It grew a conducting nitride in 2 of 10 that did, and only from 450 °C. Of 28 that gave an oxide, another nitride or nothing, it wrongly grew the conductor in 11 (4 with that crowding), and nothing in 14. With O₂ or O₃ as the only co-reactant, all 12 processes of Co, Cu, Ni and W really gave oxides, but it gave the metal in 7. It was off by a mean 122 K (23% of the absolute temperature; +89 K with its sign) in 11 lowest reported temperatures of growth, most of all on the nitrides, against 79 K for guessing their median. In 11 temperatures of decomposition, many only bounds and none on Cu or Ni, it was off by 264 K (51%; +264 K), or 135 K (26%; +84 K) with graphite, against 66 K. Those figures count as 650 °C the 2 that didn't grow below that, and the 7 that didn't decompose (1 with graphite)."], "members": [{"member": "Mo(110)", "note": "The precursor's carbon has no sink in the model's main runs, so any that stays shuts the face, and limits the growth by assumption. A lack of deposition by the precursor alone, or a window's upper end, is therefore no sign that it's stable. In the other limit, if its carbon can also become graphite with no barrier, which may be too easy, the precursor alone first goes on depositing at 125 °C in rev-vdW-DF2. Only bare C atoms and chains become graphite, so any other fragments can jam the face, and delay that by over 100 K. Near or below the simulated amounts of O*, DFT's layers rebuild the face or react, so their saturation is unsure, and a real face may go on reacting.", "rev-vdW-DF2": 473.0, "r²SCAN+rVV10": 523.0, "optB88-vdW": 448.0, "RPBE": 398.0}, {"member": "Mo(111)", "note": "At 175 to 200 °C in RPBE the deposit rises in step with the precursor's dose, though the precursor alone deposits almost nothing. That run has only the shared steps, and may crowd the precursor's own O, N or Si differently, so either result may be false. The precursor's carbon has no sink in the model's main runs, so any that stays shuts the face, and limits the growth by assumption. A lack of deposition by the precursor alone, or a window's upper end, is therefore no sign that it's stable. In the other limit, if its carbon can also become graphite with no barrier, which may be too easy, the precursor alone first goes on depositing at 100 °C in rev-vdW-DF2. Only bare C atoms and chains become graphite, so any other fragments can jam the face, and delay that by over 100 K. In r²SCAN+rVV10 the equations couldn't be integrated at some temperatures up to 400 °C, which count as giving no growth. Near or below the simulated amounts of O*, DFT's layers rebuild the face or react, so their saturation is unsure, and a real face may go on reacting.", "rev-vdW-DF2": 373.0, "r²SCAN+rVV10": 373.0, "optB88-vdW": 373.0, "RPBE": 398.0}, {"member": "Mo(321)", "note": "Perhaps lower in RPBE. In the model all sites are alike, and each fragment and top has the best place that was found, so on this face every site can act as the step's edge, and the terraces have no paths of their own. The precursor's carbon has no sink in the model's main runs, so any that stays shuts the face, and limits the growth by assumption. A lack of deposition by the precursor alone, or a window's upper end, is therefore no sign that it's stable. In the other limit, if its carbon can also become graphite with no barrier, which may be too easy, the precursor alone first goes on depositing at 100 °C in rev-vdW-DF2. Only bare C atoms and chains become graphite, so any other fragments can jam the face, and delay that by over 100 K. Near or below the simulated amounts of C* and O*, DFT's layers rebuild the face or react, so their saturation is unsure, and a real face may go on reacting.", "rev-vdW-DF2": 348.0, "r²SCAN+rVV10": 373.0, "optB88-vdW": 348.0, "RPBE": 323.0}], "agreement": {"margin": 25.0, "all methods but RPBE": {"on_each_member's_sign": {"agree": 3, "disagree": 0}, "on_each_pair's_order": {"agree": 2, "disagree": 0, "too_close_to_tell": 1}}, "all methods": {"on_each_member's_sign": {"agree": 3, "disagree": 0}, "on_each_pair's_order": {"agree": 1, "disagree": 0, "too_close_to_tell": 2}}, "r²SCAN+rVV10 against rev-vdW-DF2": {"on_each_member's_sign": {"agree": 3, "disagree": 0}, "on_each_pair's_order": {"agree": 2, "disagree": 0, "too_close_to_tell": 1}, "mean_difference": 25.0, "mean_absolute_difference_as_percent_of_the_mean_size": 6.3, "mean_absolute_difference_in_changes_between_members_as_percent_of_their_mean_size": 40.0}, "optB88-vdW against rev-vdW-DF2": {"on_each_member's_sign": {"agree": 3, "disagree": 0}, "on_each_pair's_order": {"agree": 2, "disagree": 0, "too_close_to_tell": 1}, "mean_difference": -8.33, "mean_absolute_difference_as_percent_of_the_mean_size": 2.1, "mean_absolute_difference_in_changes_between_members_as_percent_of_their_mean_size": 20.0}, "RPBE against rev-vdW-DF2": {"on_each_member's_sign": {"agree": 3, "disagree": 0}, "on_each_pair's_order": {"agree": 1, "disagree": 0, "too_close_to_tell": 2}, "mean_difference": -25.0, "mean_absolute_difference_as_percent_of_the_mean_size": 10.5, "mean_absolute_difference_in_changes_between_members_as_percent_of_their_mean_size": 80.0}}}, {"quantity": "the lowest temperature at which the precursor by itself goes on depositing if its carbon can also become graphite with no barrier, in K", "methods_and_checks": ["Our own mean-field simulations of thermal ALD on one face of the film, every 25 °C from 50 to 650 °C, with rate constants from plane-wave DFT: rev-vdW-DF2's structures and vibrations, and each functional's single points. Doses are 10 Pa of the precursor for 2 s and 100 Pa of each co-reactant for 10 s. optB88-vdW is close kin to rev-vdW-DF2, and RPBE has no dispersion, which can give a molecule a false barrier to landing. The model has only the film's own surface and buries free carbon only where a quantity says so, so it can miss the decomposition that ends a real window. It assumes that by-products never return, so that an uphill cycle can run, that a dose of Si or B limits itself, and that just one layer of a compound film can react in a cycle, and mixes freely. It also assumes that H and a co-reactant's own species don't crowd the precursor's, though in DFT's layers they do. Many windows rest on that, so a note gives rev-vdW-DF2's value with shared crowding where it differs. Each cycle has its own list of steps, whose choice can change a carbon-bearing precursor's growth hundreds of times, and decide whether there is any. A full layer can jam, since a step's products need their whole size in it, which can give a false lack of growth. Growth can be very sensitive to those sizes: making one residue 7% smaller cut one cycle's a hundredfold, and giving fragments that differ only in H their own sizes, in place of one, moved some onsets by over 200 K, in several functionals alike. Growth counts as the film's where it's near its composition, the precursor doesn't go on depositing with its residues, and no one foreign solid stays favoured, with over one atom a nm² of its foreign elements on the face, through all the doses (in unlimited growth, the precursor's) of the last cycle, or of most of the last ones where they swing. One usually is after some dose, so a real film may be impure. Growth doesn't count as self-limited where a longer dose of the precursor, or of a co-reactant with Al or Zn, was found to raise the deposit steeply, to several layers. All four functionals put every checked deposition from a halide, a carbonyl or RuO4 too far uphill, by about half of its enthalpy's mean size, so a lack of growth, or etching, may be false even where they agree. This model missed our pass mark against published processes (70% of each outcome right, and temperatures within 50 K, better than guessing their median and 75% in order). So did an earlier version, whose cases guided its changes. It ran at its own doses, on flat faces, and is fitted to no case, but wasn't built blind to any. Growth counted, self-limited or not, at any temperature that the paper tried, unless one foreign solid stayed favoured. The figures are rev-vdW-DF2's. Its new cases are too few for a pass. Of 6 processes that grew the metal, it grew it in 3, but all of those are just old cases with one more dose. In 6 that grew an oxide or a nitride, it grew no metal, but nothing else either. For 7 precursors, its temperatures of decomposition were a mean 219 K from the published ones (42% of the absolute temperature; +162 K with its sign), or 120 K (23%; +40 K) if their carbon can become graphite, against 85 K for guessing their median. Many of the published ones are only upper bounds, and one is disputed. On the old cases, which are no test of the changes, it grew the metal in 19 of the 24 that did (RPBE in 4, and rev-vdW-DF2 in 2 if every adsorbate crowds every other), and wrongly in 3 of the 11 that didn't. It was off by 78 K (16%; +58 K) in 18 lowest reported temperatures of growth, against 47 K for guessing, and by 267 K (50%; +255 K) in 8 of decomposition, or 126 K (24%; +37 K) with graphite, against 86 K. Temperatures outside 50 to 650 °C count as those ends, and without graphite 9 of the 15 precursors didn't decompose below 650 °C. Most of the processes that grew the metal burn the ligands of Ru, Rh or Ir, and none confirms the model's growth from a chloride, or of a silicide or an aluminide. The model also missed our pass mark on published processes for Co, Cu, Ni, Pt, W and four nitrides, with no silicide or aluminide among them. They were listed beforehand, but the model was then changed after runs on closely related cycles, and a few weren't calculated. In rev-vdW-DF2 it grew the metal in 13 of 15 that did (7 if every adsorbate crowds every other, and 4 in RPBE), though two of those were only a Cu precursor's own decomposition. The count stayed at 13 until more of nitrogen's steps were added, which made it 14, but that came after these results had been seen, so the gain is no test. It grew the metal in just 2 of 12 more that had been set aside as poorer tests. It grew a conducting nitride in 2 of 10 that did, and only from 450 °C. Of 28 that gave an oxide, another nitride or nothing, it wrongly grew the conductor in 11 (4 with that crowding), and nothing in 14. With O₂ or O₃ as the only co-reactant, all 12 processes of Co, Cu, Ni and W really gave oxides, but it gave the metal in 7. It was off by a mean 122 K (23% of the absolute temperature; +89 K with its sign) in 11 lowest reported temperatures of growth, most of all on the nitrides, against 79 K for guessing their median. In 11 temperatures of decomposition, many only bounds and none on Cu or Ni, it was off by 264 K (51%; +264 K), or 135 K (26%; +84 K) with graphite, against 66 K. Those figures count as 650 °C the 2 that didn't grow below that, and the 7 that didn't decompose (1 with graphite)."], "members": [{"member": "Mo(110)", "note": "Perhaps lower in RPBE. The precursor's carbon has no sink in the model's main runs, so any that stays shuts the face, and limits the growth by assumption. A lack of deposition by the precursor alone, or a window's upper end, is therefore no sign that it's stable. In the other limit, if its carbon can also become graphite with no barrier, which may be too easy, the precursor alone first goes on depositing at 125 °C in rev-vdW-DF2. Only bare C atoms and chains become graphite, so any other fragments can jam the face, and delay that by over 100 K. Near or below the simulated amounts of O*, DFT's layers rebuild the face or react, so their saturation is unsure, and a real face may go on reacting.", "rev-vdW-DF2": 398.0, "r²SCAN+rVV10": 423.0, "optB88-vdW": 398.0, "RPBE": 323.0}, {"member": "Mo(111)", "note": "At 175 to 200 °C in RPBE the deposit rises in step with the precursor's dose, though the precursor alone deposits almost nothing. That run has only the shared steps, and may crowd the precursor's own O, N or Si differently, so either result may be false. The precursor's carbon has no sink in the model's main runs, so any that stays shuts the face, and limits the growth by assumption. A lack of deposition by the precursor alone, or a window's upper end, is therefore no sign that it's stable. In the other limit, if its carbon can also become graphite with no barrier, which may be too easy, the precursor alone first goes on depositing at 100 °C in rev-vdW-DF2. Only bare C atoms and chains become graphite, so any other fragments can jam the face, and delay that by over 100 K. In r²SCAN+rVV10 the equations couldn't be integrated at some temperatures up to 400 °C, which count as giving no growth. Near or below the simulated amounts of O*, DFT's layers rebuild the face or react, so their saturation is unsure, and a real face may go on reacting.", "rev-vdW-DF2": 373.0, "r²SCAN+rVV10": 373.0, "optB88-vdW": 373.0, "RPBE": 498.0}, {"member": "Mo(321)", "note": "Perhaps lower in RPBE. In the model all sites are alike, and each fragment and top has the best place that was found, so on this face every site can act as the step's edge, and the terraces have no paths of their own. The precursor's carbon has no sink in the model's main runs, so any that stays shuts the face, and limits the growth by assumption. A lack of deposition by the precursor alone, or a window's upper end, is therefore no sign that it's stable. In the other limit, if its carbon can also become graphite with no barrier, which may be too easy, the precursor alone first goes on depositing at 100 °C in rev-vdW-DF2. Only bare C atoms and chains become graphite, so any other fragments can jam the face, and delay that by over 100 K. Near or below the simulated amounts of C* and O*, DFT's layers rebuild the face or react, so their saturation is unsure, and a real face may go on reacting.", "rev-vdW-DF2": 373.0, "r²SCAN+rVV10": 423.0, "optB88-vdW": 373.0, "RPBE": 323.0}], "agreement": {"margin": 25.0, "all methods but RPBE": {"on_each_member's_sign": {"agree": 3, "disagree": 0}, "on_each_pair's_order": {"agree": 0, "disagree": 0, "too_close_to_tell": 3}}, "all methods": {"on_each_member's_sign": {"agree": 3, "disagree": 0}, "on_each_pair's_order": {"agree": 0, "disagree": 2, "too_close_to_tell": 1}}, "r²SCAN+rVV10 against rev-vdW-DF2": {"on_each_member's_sign": {"agree": 3, "disagree": 0}, "on_each_pair's_order": {"agree": 0, "disagree": 0, "too_close_to_tell": 3}, "mean_difference": 25.0, "mean_absolute_difference_as_percent_of_the_mean_size": 6.6, "mean_absolute_difference_in_changes_between_members_as_percent_of_their_mean_size": null}, "optB88-vdW against rev-vdW-DF2": {"on_each_member's_sign": {"agree": 3, "disagree": 0}, "on_each_pair's_order": {"agree": 0, "disagree": 0, "too_close_to_tell": 3}, "mean_difference": 0.0, "mean_absolute_difference_as_percent_of_the_mean_size": 0.0, "mean_absolute_difference_in_changes_between_members_as_percent_of_their_mean_size": null}, "RPBE against rev-vdW-DF2": {"on_each_member's_sign": {"agree": 3, "disagree": 0}, "on_each_pair's_order": {"agree": 0, "disagree": 0, "too_close_to_tell": 3}, "mean_difference": 0.0, "mean_absolute_difference_as_percent_of_the_mean_size": 21.9, "mean_absolute_difference_in_changes_between_members_as_percent_of_their_mean_size": null}}}, {"quantity": "the width of the film's window of self-limited growth up to 400 °C, in K (25 for each temperature in it)", "methods_and_checks": ["Our own mean-field simulations of thermal ALD on one face of the film, every 25 °C from 50 to 650 °C, with rate constants from plane-wave DFT: rev-vdW-DF2's structures and vibrations, and each functional's single points. Doses are 10 Pa of the precursor for 2 s and 100 Pa of each co-reactant for 10 s. optB88-vdW is close kin to rev-vdW-DF2, and RPBE has no dispersion, which can give a molecule a false barrier to landing. The model has only the film's own surface and buries free carbon only where a quantity says so, so it can miss the decomposition that ends a real window. It assumes that by-products never return, so that an uphill cycle can run, that a dose of Si or B limits itself, and that just one layer of a compound film can react in a cycle, and mixes freely. It also assumes that H and a co-reactant's own species don't crowd the precursor's, though in DFT's layers they do. Many windows rest on that, so a note gives rev-vdW-DF2's value with shared crowding where it differs. Each cycle has its own list of steps, whose choice can change a carbon-bearing precursor's growth hundreds of times, and decide whether there is any. A full layer can jam, since a step's products need their whole size in it, which can give a false lack of growth. Growth can be very sensitive to those sizes: making one residue 7% smaller cut one cycle's a hundredfold, and giving fragments that differ only in H their own sizes, in place of one, moved some onsets by over 200 K, in several functionals alike. Growth counts as the film's where it's near its composition, the precursor doesn't go on depositing with its residues, and no one foreign solid stays favoured, with over one atom a nm² of its foreign elements on the face, through all the doses (in unlimited growth, the precursor's) of the last cycle, or of most of the last ones where they swing. One usually is after some dose, so a real film may be impure. Growth doesn't count as self-limited where a longer dose of the precursor, or of a co-reactant with Al or Zn, was found to raise the deposit steeply, to several layers. All four functionals put every checked deposition from a halide, a carbonyl or RuO4 too far uphill, by about half of its enthalpy's mean size, so a lack of growth, or etching, may be false even where they agree. This model missed our pass mark against published processes (70% of each outcome right, and temperatures within 50 K, better than guessing their median and 75% in order). So did an earlier version, whose cases guided its changes. It ran at its own doses, on flat faces, and is fitted to no case, but wasn't built blind to any. Growth counted, self-limited or not, at any temperature that the paper tried, unless one foreign solid stayed favoured. The figures are rev-vdW-DF2's. Its new cases are too few for a pass. Of 6 processes that grew the metal, it grew it in 3, but all of those are just old cases with one more dose. In 6 that grew an oxide or a nitride, it grew no metal, but nothing else either. For 7 precursors, its temperatures of decomposition were a mean 219 K from the published ones (42% of the absolute temperature; +162 K with its sign), or 120 K (23%; +40 K) if their carbon can become graphite, against 85 K for guessing their median. Many of the published ones are only upper bounds, and one is disputed. On the old cases, which are no test of the changes, it grew the metal in 19 of the 24 that did (RPBE in 4, and rev-vdW-DF2 in 2 if every adsorbate crowds every other), and wrongly in 3 of the 11 that didn't. It was off by 78 K (16%; +58 K) in 18 lowest reported temperatures of growth, against 47 K for guessing, and by 267 K (50%; +255 K) in 8 of decomposition, or 126 K (24%; +37 K) with graphite, against 86 K. Temperatures outside 50 to 650 °C count as those ends, and without graphite 9 of the 15 precursors didn't decompose below 650 °C. Most of the processes that grew the metal burn the ligands of Ru, Rh or Ir, and none confirms the model's growth from a chloride, or of a silicide or an aluminide. The model also missed our pass mark on published processes for Co, Cu, Ni, Pt, W and four nitrides, with no silicide or aluminide among them. They were listed beforehand, but the model was then changed after runs on closely related cycles, and a few weren't calculated. In rev-vdW-DF2 it grew the metal in 13 of 15 that did (7 if every adsorbate crowds every other, and 4 in RPBE), though two of those were only a Cu precursor's own decomposition. The count stayed at 13 until more of nitrogen's steps were added, which made it 14, but that came after these results had been seen, so the gain is no test. It grew the metal in just 2 of 12 more that had been set aside as poorer tests. It grew a conducting nitride in 2 of 10 that did, and only from 450 °C. Of 28 that gave an oxide, another nitride or nothing, it wrongly grew the conductor in 11 (4 with that crowding), and nothing in 14. With O₂ or O₃ as the only co-reactant, all 12 processes of Co, Cu, Ni and W really gave oxides, but it gave the metal in 7. It was off by a mean 122 K (23% of the absolute temperature; +89 K with its sign) in 11 lowest reported temperatures of growth, most of all on the nitrides, against 79 K for guessing their median. In 11 temperatures of decomposition, many only bounds and none on Cu or Ni, it was off by 264 K (51%; +264 K), or 135 K (26%; +84 K) with graphite, against 66 K. Those figures count as 650 °C the 2 that didn't grow below that, and the 7 that didn't decompose (1 with graphite)."], "members": [{"member": "Mo(110)", "note": "With O2 or O3 alone, all 12 checked published processes of Co, Cu, Ni and W gave oxides, which can't grow in these cycles, so the growth of metallic Mo is probably false. The precursor's carbon has no sink in the model's main runs, so any that stays shuts the face, and limits the growth by assumption. A lack of deposition by the precursor alone, or a window's upper end, is therefore no sign that it's stable. In the other limit, if its carbon can also become graphite with no barrier, which may be too easy, the precursor alone first goes on depositing at 125 °C in rev-vdW-DF2. Only bare C atoms and chains become graphite, so any other fragments can jam the face, and delay that by over 100 K. Near or below the simulated amounts of O*, DFT's layers rebuild the face or react, so their saturation is unsure, and a real face may go on reacting.", "rev-vdW-DF2": 0.0, "r²SCAN+rVV10": 0.0, "optB88-vdW": 0.0, "RPBE": 0.0}, {"member": "Mo(111)", "note": "With O2 or O3 alone, all 12 checked published processes of Co, Cu, Ni and W gave oxides, which can't grow in these cycles, so the growth of metallic Mo is probably false. At 175 to 200 °C in RPBE the deposit rises in step with the precursor's dose, though the precursor alone deposits almost nothing. That run has only the shared steps, and may crowd the precursor's own O, N or Si differently, so either result may be false. The precursor's carbon has no sink in the model's main runs, so any that stays shuts the face, and limits the growth by assumption. A lack of deposition by the precursor alone, or a window's upper end, is therefore no sign that it's stable. In the other limit, if its carbon can also become graphite with no barrier, which may be too easy, the precursor alone first goes on depositing at 100 °C in rev-vdW-DF2. Only bare C atoms and chains become graphite, so any other fragments can jam the face, and delay that by over 100 K. In r²SCAN+rVV10 the equations couldn't be integrated at some temperatures up to 400 °C, which count as giving no growth. MoO3 leaves as fast as its vapour pressure in the model allows at 625 to 650 °C in rev-vdW-DF2; 300 to 375 °C in RPBE. That rate is an upper bound, and the pressure can be several powers of ten off, so any etching, onset or end of growth there is unsure. Near or below the simulated amounts of O*, DFT's layers rebuild the face or react, so their saturation is unsure, and a real face may go on reacting.", "rev-vdW-DF2": 0.0, "r²SCAN+rVV10": 0.0, "optB88-vdW": 0.0, "RPBE": 0.0}, {"member": "Mo(321)", "note": "With O2 or O3 alone, all 12 checked published processes of Co, Cu, Ni and W gave oxides, which can't grow in these cycles, so the growth of metallic Mo is probably false. In the model all sites are alike, and each fragment and top has the best place that was found, so on this face every site can act as the step's edge, and the terraces have no paths of their own. The precursor's carbon has no sink in the model's main runs, so any that stays shuts the face, and limits the growth by assumption. A lack of deposition by the precursor alone, or a window's upper end, is therefore no sign that it's stable. In the other limit, if its carbon can also become graphite with no barrier, which may be too easy, the precursor alone first goes on depositing at 100 °C in rev-vdW-DF2. Only bare C atoms and chains become graphite, so any other fragments can jam the face, and delay that by over 100 K. MoO3 leaves as fast as its vapour pressure in the model allows at 300 to 375 °C in RPBE. That rate is an upper bound, and the pressure can be several powers of ten off, so any etching, onset or end of growth there is unsure. Near or below the simulated amounts of C* and O*, DFT's layers rebuild the face or react, so their saturation is unsure, and a real face may go on reacting.", "rev-vdW-DF2": 0.0, "r²SCAN+rVV10": 0.0, "optB88-vdW": 0.0, "RPBE": 0.0}], "agreement": {"margin": 25.0, "all methods but RPBE": {"on_each_member's_sign": {"agree": 0, "disagree": 0, "too_close_to_tell": 3}, "on_each_pair's_order": {"agree": 0, "disagree": 0, "too_close_to_tell": 3}}, "all methods": {"on_each_member's_sign": {"agree": 0, "disagree": 0, "too_close_to_tell": 3}, "on_each_pair's_order": {"agree": 0, "disagree": 0, "too_close_to_tell": 3}}, "r²SCAN+rVV10 against rev-vdW-DF2": {"on_each_member's_sign": {"agree": 0, "disagree": 0, "too_close_to_tell": 3}, "on_each_pair's_order": {"agree": 0, "disagree": 0, "too_close_to_tell": 3}, "mean_difference": 0.0, "mean_absolute_difference_as_percent_of_the_mean_size": null, "mean_absolute_difference_in_changes_between_members_as_percent_of_their_mean_size": null}, "optB88-vdW against rev-vdW-DF2": {"on_each_member's_sign": {"agree": 0, "disagree": 0, "too_close_to_tell": 3}, "on_each_pair's_order": {"agree": 0, "disagree": 0, "too_close_to_tell": 3}, "mean_difference": 0.0, "mean_absolute_difference_as_percent_of_the_mean_size": null, "mean_absolute_difference_in_changes_between_members_as_percent_of_their_mean_size": null}, "RPBE against rev-vdW-DF2": {"on_each_member's_sign": {"agree": 0, "disagree": 0, "too_close_to_tell": 3}, "on_each_pair's_order": {"agree": 0, "disagree": 0, "too_close_to_tell": 3}, "mean_difference": 0.0, "mean_absolute_difference_as_percent_of_the_mean_size": null, "mean_absolute_difference_in_changes_between_members_as_percent_of_their_mean_size": null}}}]}